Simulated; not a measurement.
{"property": "local vibrational modes of a defect", "host": "SiGe, ordered as zinc blende (the real alloy is random)", "formula": "SiGe", "defect": "Ga on a site of Si paired with an interstitial O", "symbol": "Ga_Si–O_i", "charge": "-1", "space_group_of_the_host": "F-43m", "series": ["Local modes of an interstitial O paired with another defect, in SiGe, ordered as zinc blende (the real alloy is random)", "Local modes of Ga_Si–O_i in SiGe, ordered as zinc blende (the real alloy is random), by charge", "Local modes of Ga_Si–O_i(-1) across hosts"], "method": "Every value is calculated by DFT, and not measured, in the plane-wave PAW program VASP 6.6.1, and is in the meta-GGA r²SCAN unless it's under another method's name. The cell has 64 sites, on the lattice of r²SCAN in our DFT code, with a shifted 2×2×2 k-mesh, a cutoff of 500 eV and the PAW files Ga_d_GW, Ge_d, O_GW_new and Si. Its charge has a uniform background, and its forces no correction for that. Each run began with a rough one in PBEsol, from neutral atoms, whose mismatch in charge can set off a BRMIX warning there. The form and spin that it starts from were the lowest at this charge in HSE06, in a search of many sites, shapes and spins in our DFT code, on an earlier build, in which this charge is stable for some Fermi levels. That leaves out states whose carrier spreads into the host's bands. Such a search misses a lower form in about 4% of cases. r²SCAN relaxed that start, and moved the light atom (O#1) by ±0.02 Å along three axes. The other force constants began as the perfect supercell's in r²SCAN, with guessed springs for new bonds. Those that a local mode needs were then calculated, by further moves along it, until at least 95% of it lay along calculated moves. That analysis is by our own code. To compare methods, r²SCAN, the screened hybrid HSE06 and the GGAs PBEsol and RPBE were each set to relax the defect in a cell of 64 sites with one k-point, and to move it there along the highest of those modes, up to three (only the highest of a degenerate set), allowing for a small change in their shape. All keep that one lattice. Each method's own would change its values. There is no dispersion term, spin–orbit coupling, temperature or zero-point expansion of the lattice.", "lab_check": "For modes of heavier atoms, r²SCAN passed a check against 45 measured lines in semiconductors, with none in an oxide. It found no mode for one. Its harmonic values of the rest were 2.0% off on average and 9% at worst, and its changes between defects in one host were 8% off, with the right sign in 269 of the 270 that were over 3%. HSE06 was about 2% off, and PBEsol and RPBE 3 to 4% too low. Over both H and heavier atoms, 45 isotope shifts were 4.6% off. Most of the measured lines were read in abstracts, reviews and tables, and no mode in a gap of the host's bands was among them.", "known_error": "No larger cell was tried in this host. In silicon, a cell of this size with this k-mesh mostly gave wavenumbers up to 3% lower than one of 216 sites, and another structure for H beside Pt or Ag. Harder PAW files at 950 eV changed 115 defects' modes by 0.5% on average and 7% at most. Moving every atom changed three defects' by at most 0.2%. A mode near a band's edge can count as local in one cell and not in another, and one can be missed if it's weakly localised, above all in a gap, or if it lies mostly on a displaced neighbour. Under 1,000 cm⁻¹ HSE06's values, which come from its forces, are now and then rough. ", "definitions": "A local mode here lies outside the perfect crystal's phonon bands (over 1% above their top, or in a gap and 2.5% clear of them), and has at least 30% of its kinetic energy on the light atoms and their neighbours. The defect's other atoms may have modes of their own, which are given apart, and only where they were calculated and lie over 2% above the bands. The point group is that of the atoms within about 3 Å of the defect, to 0.05 Å. Modes that it makes degenerate are given as one, at their mean, since the cell's shape and its k-points can split them, and can lower the point group too. Wavenumbers are harmonic unless they're called anharmonic, and are for each element's commonest isotope. Whether a mode shows in infrared absorption or Raman scattering isn't calculated. A light atom's force constants and own wavenumbers are with every other atom held, along its three principal axes, and aren't lines of a spectrum. Its quartiles are those of the wavenumbers among which its kinetic energy along that axis is shared once all atoms move. Inside the host's bands these are rough, since they rest mostly on the perfect crystal's force constants, and are no sharp lines. A small v is a vacancy.", "notes": ["The perfect host's force constants were calculated with the PAW file Ge_d_GW in place of Ge_d."], "structure_in_r²SCAN": {"shape": "One Ga lies on a 4-fold site of Si, with 4 Ge at 2.38 to 2.42 Å. One O lies between the sites, with 1 Si at 1.61 Å and 1 Ge at 1.81 Å. Those two atoms are 3.61 Å apart. Of the host's other atoms, these have drawn apart: Ge–Si from 2.40 to 3.19 Å.", "point_group": "Cs", "atoms_Å": {"O#1": "0.000 0.000 0.000", "Si#2": "0.624 0.642 1.338", "Ge#3": "-1.247 -1.227 -0.451", "Ga#4": "-2.396 -2.373 1.295", "Ge#5": "-0.988 1.812 2.647", "Ge#6": "1.793 -0.965 2.652"}, "largest_force_left_eV/Å": 0.005}, "electrons_in_r²SCAN": {"net_spin_μB": 0, "least_gap_within_one_spin_at_the_k_point_eV": 1.27, "energies_of_other_net_spins_above_it_unrelaxed_with_64_sites_and_one_k_point_eV": {"2 μB": 1.31}}, "top_of_the_host's_phonon_bands_in_r²SCAN": "416 cm⁻¹, from the force constants of a perfect cell of 216 sites.", "local_modes": [{"r²SCAN_wavenumber_cm⁻¹": 1005, "degeneracy": 1, "lies": "142% above the host's phonon bands", "motion": "It mainly stretches Si#2–O#1.", "shares_of_its_kinetic_energy": {"O#1": 0.76, "Si#2": 0.23}, "moves_for_a_longest_of_1": {"O#1": "-0.51 -0.52 -0.68", "Si#2": "0.16 0.17 0.34", "Ge#3": "0.04 0.04 0.01"}, "changes_of_bonds_with_those_moves": {"O#1–Si#2": 1.39, "O#1–Ge#3": -0.93}, "direction_of_O#1's_move": "8° from a ⟨111⟩ direction", "isotopes_in_r²SCAN": [{"change": "¹⁸O in place of ¹⁶O at O#1", "wavenumber_cm⁻¹": 962, "shift_cm⁻¹": -43.3}, {"change": "³⁰Si in place of ²⁸Si at Si#2", "wavenumber_cm⁻¹": 997, "shift_cm⁻¹": -7.6}], "by_method_with_64_sites_and_one_k_point_cm⁻¹": {"r²SCAN": 1011, "HSE06": 1023, "PBEsol": 955, "RPBE": 950}, "methods'_range_as_%_of_their_mean": 7.4}, {"r²SCAN_wavenumber_cm⁻¹": 509, "degeneracy": 1, "lies": "23% above the host's phonon bands", "shares_of_its_kinetic_energy": {"Si#2": 0.4, "O#1": 0.39, "Ge#3": 0.18}, "moves_for_a_longest_of_1": {"O#1": "0.68 0.65 -0.33", "Si#2": "0.18 0.20 0.71", "Ge#3": "-0.22 -0.22 -0.06", "Ge#5": "0.03 -0.02 -0.03"}, "changes_of_bonds_with_those_moves": {"O#1–Si#2": 0.5, "O#1–Ge#3": 1.14}, "direction_of_O#1's_move": "16° from a ⟨111⟩ direction", "isotopes_in_r²SCAN": [{"change": "¹⁸O in place of ¹⁶O at O#1", "wavenumber_cm⁻¹": 498, "shift_cm⁻¹": -11.4}, {"change": "³⁰Si in place of ²⁸Si at Si#2", "wavenumber_cm⁻¹": 503, "shift_cm⁻¹": -6.9}], "by_method_with_64_sites_and_one_k_point_cm⁻¹": {"r²SCAN": 503, "HSE06": 508, "PBEsol": 487, "RPBE": 484}, "methods'_range_as_%_of_their_mean": 4.8}, {"r²SCAN_wavenumber_cm⁻¹": 255, "degeneracy": 1, "lies": "in the gap between the host's phonon bands, from 244 to 345 cm⁻¹", "shares_of_its_kinetic_energy": {"O#1": 0.26, "Ge#5": 0.13, "Ge#6": 0.13, "Si#2": 0.11, "Ga#4": 0.04}, "moves_for_a_longest_of_1": {"O#1": "0.26 0.23 -0.94", "Si#2": "-0.22 -0.23 -0.38", "Ge#3": "-0.05 -0.05 -0.07", "Ga#4": "-0.07 -0.07 0.15", "Ge#5": "-0.12 0.20 0.23", "Ge#6": "0.20 -0.12 0.23"}, "changes_of_bonds_with_those_moves": {"O#1–Ge#3": 0.19}, "direction_of_O#1's_move": "20° from a ⟨100⟩ direction", "isotopes_in_r²SCAN": [{"change": "¹⁸O in place of ¹⁶O at O#1", "wavenumber_cm⁻¹": 252, "shift_cm⁻¹": -3.3}], "by_method_with_64_sites_and_one_k_point_cm⁻¹": {"r²SCAN": 255, "HSE06": 255, "PBEsol": 245, "RPBE": 251}, "methods'_range_as_%_of_their_mean": 4.0}], "light_atoms_in_r²SCAN": [{"atom": "O#1", "neighbours_Å": {"Si#2": 1.61, "Ge#3": 1.807}, "angle_between_them_°": 138, "principal_axes": [{"axis": "-0.54 -0.54 -0.65", "force_constant_eV/Å²": 46.9, "own_wavenumber_cm⁻¹": 893, "quartiles_cm⁻¹": [1000, 1000, 1000]}, {"axis": "-0.47 -0.44 0.76", "force_constant_eV/Å²": 6.67, "own_wavenumber_cm⁻¹": 337, "quartiles_cm⁻¹": [200, 260, 510]}, {"axis": "-0.70 0.72 -0.02", "force_constant_eV/Å²": 1.21, "own_wavenumber_cm⁻¹": 143, "quartiles_cm⁻¹": [40, 140, 160]}]}], "bonds_by_method_with_64_sites_and_one_k_point_Å": {"O#1–Si#2": {"r²SCAN": 1.608, "HSE06": 1.605, "PBEsol": 1.626, "RPBE": 1.628}}, "host_crystal": {"primitive_cell_Å": ["2.7734 -2.7734 0.0000", "-2.7734 0.0000 -2.7734", "2.7734 2.7734 0.0000"], "supercell_matrices": {"64 sites": [[2, 4, 2], [2, 0, 2], [2, 0, -2]]}}, "run_times": ["r²SCAN relaxation, force constants and local modes, in VASP, in the small cell, on a 2×2×2 k-mesh (65 atoms): 4,751 s on 32 vCPUs (AMD EPYC).", "r²SCAN relaxation and displacements, in VASP, in the small cell (65 atoms): 1,294 s on 16 vCPUs (Intel Xeon).", "HSE06 relaxation and displacements, in VASP, in the small cell (65 atoms): 2,296 s on 32 vCPUs (Intel Xeon).", "PBEsol relaxation and displacements, in VASP, in the small cell (65 atoms): 540 s on 16 vCPUs (AMD EPYC).", "RPBE relaxation and displacements, in VASP, in the small cell (65 atoms): 919 s on 16 vCPUs (Intel Xeon).", "r²SCAN single point at another spin, in VASP, in the small cell (65 atoms): 330 s on 16 vCPUs (AMD EPYC)."]}